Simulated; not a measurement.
{"material": "amorphous As₂₇Si₅S₅₅.₈Te₁₂.₂", "family": "chalcogenide glasses", "design": {"Ge": 0, "As": 27, "Sb": 0, "Si": 5, "Ga": 0, "chalcogens": {"S": 82, "Te": 18}}, "nominal_atomic_percent": {"As": 27, "Si": 5, "S": 55.76, "Te": 12.24}, "method": "One small cell of this glass, which a learned potential quenched from the melt. r²SCAN-D3 in the DFT code relaxed the atoms without spin, in a cell whose volume the potential had set, and HSE06 was run on the result. A gap lies between a cell's highest filled and lowest empty levels at Γ. The gap without tail states leaves about four orbitals per hundred atoms out of each band. The formation energy is from the elements' crystals, with no correction. The quench is many orders of magnitude faster than any real melt's, and the glass has no hydrogen or pores, so a deposited film may be denser or lighter. This composition may crystallise or unmix when it is really melted. In tests r²SCAN-D3 lowered the potential's resting cells by 20 to 75 meV/atom, so the potential's structures are approximate.", "check_against_measurements": "None of these values has been checked against measurements.", "atoms_in_the_cell": {"As": 22, "S": 46, "Si": 4, "Te": 10}, "shows_crystalline_order": false, "formation_energy_ev_per_atom": -0.12, "r2scan_gap_ev": 1.162, "r2scan_gap_without_tail_states_ev": 1.737, "hse06_gap_ev": 1.659, "hse06_gap_without_tail_states_ev": 2.282, "relaxation": {"converged": true, "steps": 22, "energy_change_ev": -1.866, "largest_force_left_ev_per_angstrom": 0.041}, "structure_from_the_learned_potential": {"cubic_cell_side_angstrom": 13.298, "positions_angstrom": {"As": [[4.664, 3.37, 3.462], [4.581, 7.848, 11.159], [6.032, 8.834, 1.596], [5.117, 0.624, 10.045], [9.199, 2.62, 12.748], [5.926, 6.288, 5.001], [10.068, 5.206, 1.837], [3.496, 2.858, 1.282], [0.833, 5.154, 9.41], [7.913, 7.895, 9.854], [6.144, 3.726, 7.575], [0.725, 7.986, 11.541], [7.697, 11.915, 1.276], [13.061, 8.065, 1.304], [2.239, 12.282, 8.557], [11.101, 5.845, 10.152], [0.799, 7.355, 4.619], [1.088, 3.811, 4.258], [11.286, 3.842, 5.58], [2.213, 12.522, 4.12], [9.921, 11.088, 3.79], [7.421, 11.035, 8.605]], "S": [[9.9, 2.672, 4.15], [2.143, 10.508, 3.059], [6.394, 9.206, 10.997], [6.861, 7.511, 7.83], [1.755, 5.943, 11.339], [11.953, 10.086, 1.282], [11.803, 7.138, 4.587], [1.346, 8.587, 6.435], [4.93, 3.952, 13.232], [8.634, 12.964, 8.488], [7.861, 5.114, 2.484], [9.6, 12.703, 2.214], [0.939, 0.537, 2.753], [4.325, 12.903, 3.326], [4.779, 10.526, 0.645], [10.322, 3.041, 7.451], [12.396, 3.993, 10.335], [6.985, 4.339, 5.581], [7.521, 0.999, 5.42], [4.257, 5.0, 7.525], [5.538, 9.594, 3.688], [10.448, 12.47, 5.528], [7.366, 10.861, 6.306], [10.758, 3.058, 2.364], [7.683, 6.82, 3.606], [2.979, 2.704, 4.845], [7.567, 2.792, 11.144], [0.907, 12.474, 10.407], [12.122, 10.727, 3.242], [13.067, 2.46, 5.576], [12.688, 6.828, 8.858], [4.113, 11.916, 9.785], [13.266, 3.617, 0.663], [9.175, 9.67, 9.076], [3.712, 8.088, 9.051], [1.663, 8.636, 0.211], [12.145, 7.325, 12.647], [1.303, 5.481, 5.775], [5.039, 0.588, 12.348], [5.578, 5.846, 10.641], [7.605, 2.087, 1.026], [9.54, 4.857, 12.952], [2.455, 1.247, 8.113], [3.267, 1.967, 9.823], [4.35, 5.608, 3.433], [8.138, 9.689, 1.414]], "Si": [[4.201, 10.891, 2.658], [5.14, 6.565, 8.677], [6.232, 2.317, 12.722], [8.499, 12.657, 6.386]], "Te": [[0.649, 1.968, 12.336], [10.763, 8.5, 6.279], [9.343, 5.105, 8.24], [1.879, 4.959, 1.381], [8.394, 11.915, 11.97], [12.07, 11.429, 9.906], [12.92, 10.234, 6.723], [5.442, 1.23, 6.667], [1.32, 12.999, 0.535], [10.928, 12.91, 12.05]]}}, "structure_relaxed_by_dft": {"cubic_cell_side_angstrom": 13.298, "positions_angstrom": {"As": [[4.718, 3.392, 3.552], [4.51, 7.729, 11.167], [6.144, 8.866, 1.611], [5.222, 0.545, 10.142], [9.096, 2.604, 12.97], [6.172, 6.229, 5.137], [10.169, 5.431, 1.707], [3.458, 3.055, 1.422], [0.549, 4.782, 9.659], [7.877, 7.821, 10.068], [6.21, 3.531, 7.447], [0.508, 7.947, 11.299], [7.771, 11.87, 1.124], [12.864, 8.379, 1.037], [2.233, 12.108, 8.712], [10.829, 5.796, 9.98], [0.51, 7.17, 4.64], [0.959, 3.679, 4.298], [11.367, 3.567, 5.595], [2.292, 12.938, 3.829], [9.922, 10.988, 3.703], [7.641, 11.122, 8.845]], "S": [[9.873, 2.678, 4.048], [2.202, 10.773, 3.02], [6.328, 9.111, 11.12], [6.958, 7.387, 7.967], [1.578, 5.904, 11.349], [12.033, 10.516, 1.138], [11.529, 7.259, 4.519], [1.025, 8.447, 6.461], [4.912, 4.012, 13.261], [8.915, 12.97, 8.476], [7.989, 5.757, 2.229], [9.561, 12.667, 2.233], [0.789, 0.693, 2.481], [4.358, 13.155, 2.873], [4.776, 10.388, 0.529], [10.431, 2.771, 7.475], [11.946, 3.963, 10.655], [7.146, 4.235, 5.489], [7.494, 0.821, 5.357], [4.357, 4.89, 7.432], [5.63, 9.886, 3.588], [10.423, 12.366, 5.473], [7.333, 10.816, 6.597], [10.816, 3.232, 2.347], [7.868, 7.059, 3.833], [2.966, 2.7, 4.853], [7.511, 2.843, 11.293], [1.311, 11.818, 10.774], [12.168, 10.742, 3.182], [13.111, 2.13, 5.607], [12.628, 6.495, 8.767], [4.29, 11.835, 9.572], [0.158, 3.857, 0.584], [9.229, 9.509, 9.363], [3.71, 7.936, 9.012], [1.49, 8.787, 13.192], [11.85, 7.603, 12.444], [1.066, 5.352, 5.865], [5.004, 0.573, 12.457], [5.564, 5.776, 10.653], [7.495, 2.06, 1.217], [9.295, 4.887, 12.997], [2.414, 1.043, 8.223], [3.324, 1.813, 9.867], [4.639, 5.635, 3.528], [8.218, 9.646, 1.131]], "Si": [[4.232, 11.057, 2.473], [5.167, 6.432, 8.669], [6.161, 2.342, 12.863], [8.511, 12.577, 6.422]], "Te": [[1.352, 2.527, 12.296], [10.611, 8.273, 6.529], [9.293, 4.811, 8.044], [1.986, 5.175, 1.575], [8.517, 12.554, 11.933], [12.293, 11.173, 10.565], [12.62, 10.142, 6.52], [5.399, 1.079, 6.549], [1.183, 13.245, 0.24], [11.124, 13.249, 12.1]]}}, "run_times": ["a learned potential's quench at 0.5 K/ps in LAMMPS, 4 melts to a run, 4 runs (400 atoms): 5,717 to 7,730 s each on 4 vCPUs (AMD EPYC).", "a learned potential's quench of 6 small cells in LAMMPS (81 atoms): 196 s on 4 vCPUs (AMD EPYC).", "r²SCAN-D3 relaxation, 6 runs (81 to 82 atoms): 97 to 354 s each on 16 vCPUs (AMD EPYC, Intel Xeon).", "r²SCAN-D3 single point, 6 runs (81 to 82 atoms): 7 to 33 s each on 16 vCPUs (AMD EPYC, Intel Xeon).", "HSE06 single point, 6 runs (81 to 82 atoms): 17 to 58 s each on 16 vCPUs (AMD EPYC, Intel Xeon)."]}